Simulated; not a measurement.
{"formula": "RbBeCmF6", "space_group": "P2_1/m", "property": "Bader charges", "method": {"name": "r²SCAN, with Bader's analysis of the density", "program": "our DFT code", "known_error": "In our tests on over 100 crystals, our DFT code's and VASP's mean charges of an element differed by 0.01 e in the median, and by about 0.3 e at most, in perchlorates, where our DFT code's match a calculation with all the electrons."}, "notes": ["Sites are numbered by element in the order of the structure's list, and are given only where an element's atoms differ by 0.05 e or more.", "A Bader charge is not an oxidation state: in a salt it's usually smaller, and in an alloy it also counts how the atoms share the space.", "Our own script averages the atoms' charges, and gives any maximum of the density on a bond between two like atoms of a non-metal or metalloid to those atoms.", "The values leave out spin–orbit coupling.", "The remaining notes are on the crystal's structure and ground state.", "Nearly all the compounds of Cm from which the hull is built are copies of like elements' compounds, so a missing competing phase is likelier than usual.", "The gap of a halide in r²SCAN is typically 25 to 35% too narrow, by our tests.", "With spin–orbit coupling a gap in r²SCAN is usually too narrow, so it needn't be nearer the real one than the gap without.", "r²SCAN can choose the wrong magnetic order, or give one to a crystal that really has none."], "values": {"mean_charges_e": {"Rb": 0.92, "Be": 1.78, "Cm": 2.36, "F": -0.84}, "charges_of_unlike_sites_e": {"F1": -0.86, "F2": -0.87, "F3": -0.86, "F4": -0.8}, "mean_basin_volumes_Å3": {"Rb": 25.0, "Be": 1.3, "Cm": 16.3, "F": 14.9}}, "structure": {"cell": {"a": 6.478, "b": 6.042, "c": 7.32, "beta": 113.1}, "sites": [["Rb", "2e", 0.0813, 0.25, 0.2196], ["Be", "2e", 0.7658, 0.25, 0.5322], ["Cm", "2e", 0.3876, 0.25, 0.8179], ["F", "2e", 0.5586, 0.25, 0.585], ["F", "2e", 0.983, 0.25, 0.7259], ["F", "4f", 0.2337, 0.5431, 0.5932], ["F", "4f", 0.3144, 0.5025, 0.0312]], "relaxed_in": "r²SCAN", "starting_structure": "a guess, made by putting other elements into another crystal's structure, with its cell estimated from like compounds, by learned potentials and a fit to DFT's volumes"}, "ground_state": {"method": "r²SCAN", "program": "our DFT code", "energy_above_hull_meV_per_atom": 0, "magnetic_order": "antiferromagnetic"}, "run_times": {"this_property": ["Our DFT code, r²SCAN single point with Bader charges (18 atoms, 150 k-points, spin-polarised): 59 s on 16 vCPUs (Intel Xeon)."]}}